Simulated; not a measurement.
{"formula": "Y3Sc3IrGe2", "space_group": "Amm2", "property": "Bader charges", "method": {"name": "r²SCAN, with Bader's analysis of the density", "program": "our DFT code", "known_error": "In our tests on over 100 crystals, our DFT code's and VASP's mean charges of an element differed by 0.01 e in the median, and by about 0.3 e at most, in perchlorates, where our DFT code's match a calculation with all the electrons."}, "notes": ["Sites are numbered by element in the order of the structure's list, and are given only where an element's atoms differ by 0.05 e or more.", "A Bader charge is not an oxidation state: in a salt it's usually smaller, and in an alloy it also counts how the atoms share the space.", "Our own script averages the atoms' charges, and gives any maximum of the density on a bond between two like atoms of a non-metal or metalloid to those atoms.", "Electrons between the atoms, as in an electride, count as an atom's unless the density has a maximum there.", "The values leave out spin–orbit coupling."], "caution": "The crystal's structure or ground state is in some doubt; see the notes after the results.", "values": {"mean_charges_e": {"Y": 1.53, "Sc": 1.35, "Ir": -3.82, "Ge": -2.41}, "charges_of_unlike_sites_e": {"Y1": 1.57, "Y2": 1.51}, "mean_basin_volumes_Å3": {"Y": 17.6, "Sc": 13.3, "Ir": 42.2, "Ge": 35.4}}, "structure": {"cell": {"a": 4.192, "b": 13.043, "c": 7.524}, "sites": [["Y", "2a", 0, 0, 0], ["Y", "4d", 0, 0.2059, 0.3819], ["Sc", "2b", 0.5, 0, 0.3544], ["Sc", "4e", 0.5, 0.1222, 0.7039], ["Ir", "2a", 0, 0, 0.6028], ["Ge", "4e", 0.5, 0.1648, 0.087]], "relaxed_in": "r²SCAN", "starting_structure": "a guess, made by putting other elements into another crystal's structure, and relaxing or resizing it with learned potentials"}, "ground_state": {"method": "r²SCAN", "program": "our DFT code", "energy_above_hull_meV_per_atom": 0, "magnetic_order": "antiferromagnetic"}, "notes_on_the_results": {"notes": ["The remaining notes are on the crystal's structure and ground state.", "The crystal's relaxation began in space group P-62m with 9 atoms in the primitive cell, and didn't keep that symmetry.", "Only some starts reach its moments, and DFT often gives such a metal moments that the real one lacks, so this one's may not be real."]}, "run_times": {"this_property": ["Our DFT code, r²SCAN single point with Bader charges (18 atoms, 288 k-points, spin-polarised): 2.3 min on 16 vCPUs (AMD EPYC)."]}}